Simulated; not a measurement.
{"series": "The (0001) films of Pd2Al3 (D513) with both faces ending in Al that, as cut, lies 1.02 Å above the next layer, of Pd", "what_changes": "the thickness", "about": "These values are gathered from the members' own records, and the series may have further members that aren't given here. A pair of members is compared in the methods that have both. The methods disagree on it if two put it in opposite orders, each by more than any stated margin, and it's otherwise too close to tell if one is within that margin. Signs are counted likewise. A percentage is null where the mean size is within the margin. Agreement between methods doesn't show that they're right.", "quantities": [{"quantity": "the ballistic conductance per area along [11-20], in 1/(fΩ m²)", "methods_and_checks": ["Plane-wave DFT in VASP, for perfect, free-standing cuts through the crystal, relaxed in r²SCAN in their shortest repeat, and scaled to each other method's lattice. PBEsol+SOC has spin–orbit coupling. Sizes are nominal. The ballistic conductance counts the open channels at 300 K, and isn't a resistivity. It hasn't been checked against measurements."], "members": [{"member": "0.52 nm, of Al3Pd2", "r²SCAN": 0.699, "PBEsol": 0.701, "RPBE": 0.695, "PBEsol+SOC": 0.701}, {"member": "1.03 nm, of Al6Pd4", "r²SCAN": 0.507, "PBEsol": 0.525, "RPBE": 0.514, "PBEsol+SOC": 0.524}, {"member": "2.06 nm, of Al12Pd8", "r²SCAN": 0.511, "PBEsol": 0.525, "RPBE": 0.512, "PBEsol+SOC": 0.524}, {"member": "3.10 nm, of Al18Pd12", "r²SCAN": 0.526, "PBEsol": 0.546, "RPBE": 0.539, "PBEsol+SOC": 0.546}], "agreement": {"margin": 0.02, "all methods": {"on_each_member's_sign": {"agree": 4, "disagree": 0}, "on_each_pair's_order": {"agree": 3, "disagree": 0, "too_close_to_tell": 3}}, "PBEsol against r²SCAN": {"on_each_member's_sign": {"agree": 4, "disagree": 0}, "on_each_pair's_order": {"agree": 3, "disagree": 0, "too_close_to_tell": 3}, "mean_difference": 0.0135, "mean_absolute_difference_as_percent_of_the_mean_size": 2.4, "mean_absolute_difference_in_changes_between_members_as_percent_of_their_mean_size": 9.8}, "RPBE against r²SCAN": {"on_each_member's_sign": {"agree": 4, "disagree": 0}, "on_each_pair's_order": {"agree": 3, "disagree": 0, "too_close_to_tell": 3}, "mean_difference": 0.00425, "mean_absolute_difference_as_percent_of_the_mean_size": 1.1, "mean_absolute_difference_in_changes_between_members_as_percent_of_their_mean_size": 9.6}, "PBEsol+SOC against r²SCAN": {"on_each_member's_sign": {"agree": 4, "disagree": 0}, "on_each_pair's_order": {"agree": 3, "disagree": 0, "too_close_to_tell": 3}, "mean_difference": 0.013, "mean_absolute_difference_as_percent_of_the_mean_size": 2.3, "mean_absolute_difference_in_changes_between_members_as_percent_of_their_mean_size": 9.8}}}, {"quantity": "the ballistic conductance per area along [1-100], in 1/(fΩ m²)", "methods_and_checks": ["Plane-wave DFT in VASP, for perfect, free-standing cuts through the crystal, relaxed in r²SCAN in their shortest repeat, and scaled to each other method's lattice. PBEsol+SOC has spin–orbit coupling. Sizes are nominal. The ballistic conductance counts the open channels at 300 K, and isn't a resistivity. It hasn't been checked against measurements."], "members": [{"member": "0.52 nm, of Al3Pd2", "r²SCAN": 0.699, "PBEsol": 0.704, "RPBE": 0.698, "PBEsol+SOC": 0.703}, {"member": "1.03 nm, of Al6Pd4", "r²SCAN": 0.513, "PBEsol": 0.533, "RPBE": 0.524, "PBEsol+SOC": 0.529}, {"member": "2.06 nm, of Al12Pd8", "r²SCAN": 0.511, "PBEsol": 0.528, "RPBE": 0.516, "PBEsol+SOC": 0.526}, {"member": "3.10 nm, of Al18Pd12", "r²SCAN": 0.525, "PBEsol": 0.545, "RPBE": 0.539, "PBEsol+SOC": 0.543}], "agreement": {"margin": 0.02, "all methods": {"on_each_member's_sign": {"agree": 4, "disagree": 0}, "on_each_pair's_order": {"agree": 3, "disagree": 0, "too_close_to_tell": 3}}, "PBEsol against r²SCAN": {"on_each_member's_sign": {"agree": 4, "disagree": 0}, "on_each_pair's_order": {"agree": 3, "disagree": 0, "too_close_to_tell": 3}, "mean_difference": 0.0155, "mean_absolute_difference_as_percent_of_the_mean_size": 2.8, "mean_absolute_difference_in_changes_between_members_as_percent_of_their_mean_size": 8.3}, "RPBE against r²SCAN": {"on_each_member's_sign": {"agree": 4, "disagree": 0}, "on_each_pair's_order": {"agree": 3, "disagree": 0, "too_close_to_tell": 3}, "mean_difference": 0.00725, "mean_absolute_difference_as_percent_of_the_mean_size": 1.4, "mean_absolute_difference_in_changes_between_members_as_percent_of_their_mean_size": 8.9}, "PBEsol+SOC against r²SCAN": {"on_each_member's_sign": {"agree": 4, "disagree": 0}, "on_each_pair's_order": {"agree": 3, "disagree": 0, "too_close_to_tell": 3}, "mean_difference": 0.0133, "mean_absolute_difference_as_percent_of_the_mean_size": 2.4, "mean_absolute_difference_in_changes_between_members_as_percent_of_their_mean_size": 7.5}}}, {"quantity": "the excess energy over the bulk and any surplus element, for the nominal surface, as a mean of both faces, in J/m²", "methods_and_checks": ["Plane-wave DFT in VASP, for perfect, free-standing cuts through the crystal, relaxed in r²SCAN in their shortest repeat, and scaled to each other method's lattice. PBEsol+SOC has spin–orbit coupling. Sizes are nominal. The ballistic conductance counts the open channels at 300 K, and isn't a resistivity. It hasn't been checked against measurements."], "members": [{"member": "0.52 nm, of Al3Pd2", "r²SCAN": 1.53, "PBEsol": 1.54, "RPBE": 1.25}, {"member": "1.03 nm, of Al6Pd4", "r²SCAN": 1.58, "PBEsol": 1.59, "RPBE": 1.31}, {"member": "2.06 nm, of Al12Pd8", "r²SCAN": 1.58, "PBEsol": 1.59, "RPBE": 1.31}, {"member": "3.10 nm, of Al18Pd12", "r²SCAN": 1.59, "PBEsol": 1.6, "RPBE": 1.32}], "agreement": {"margin": 0.03, "all methods": {"on_each_member's_sign": {"agree": 4, "disagree": 0}, "on_each_pair's_order": {"agree": 3, "disagree": 0, "too_close_to_tell": 3}}, "PBEsol against r²SCAN": {"on_each_member's_sign": {"agree": 4, "disagree": 0}, "on_each_pair's_order": {"agree": 3, "disagree": 0, "too_close_to_tell": 3}, "mean_difference": 0.01, "mean_absolute_difference_as_percent_of_the_mean_size": 0.6, "mean_absolute_difference_in_changes_between_members_as_percent_of_their_mean_size": 0.0}, "RPBE against r²SCAN": {"on_each_member's_sign": {"agree": 4, "disagree": 0}, "on_each_pair's_order": {"agree": 3, "disagree": 0, "too_close_to_tell": 3}, "mean_difference": -0.273, "mean_absolute_difference_as_percent_of_the_mean_size": 17.4, "mean_absolute_difference_in_changes_between_members_as_percent_of_their_mean_size": 16.7}}}]}